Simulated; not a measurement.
{"formula": "SrPdGa", "space_group": "P2_1/c", "property": "plasma frequency and Fermi velocity", "method": {"name": "r²SCAN", "program": "The DFT code and BoltzTraP2 26.3.1", "known_error": "In our tests on 28 metals, its plasma frequencies missed the measured ones by 13% in the median and were mostly too high, most of all in the magnets Fe and FeSn, at 1.7 and 2.6 times the measured."}, "notes": ["BoltzTraP2 interpolated the bands from 11550 irreducible k-points. The sums over the Fermi surface are at 300 K, without spin–orbit coupling. The plasma frequency is Drude's, unscreened. All electrons are taken to have one mean free path λ, which isn't calculated. Correlations that make electrons heavier are left out."], "caution": "The crystal's structure or ground state is in some doubt; see the notes after the results.", "values": {"plasma_frequency_eV": 2.17, "rms_fermi_velocity_1e5_m_per_s": 3.43, "resistivity_times_mean_free_path_1e-16_ohm_m2": 39.5, "lowest_plasma_frequency_eV": 1.97, "highest_plasma_frequency_eV": 2.35, "resistivity_times_mean_free_path_along_best_axis_1e-16_ohm_m2": 37.9, "resistivity_times_mean_free_path_along_worst_axis_1e-16_ohm_m2": 42.5}, "structure": {"cell": {"a": 6.191, "b": 6.283, "c": 8.12, "beta": 115.52}, "sites": [["Sr", "4e", 0.2048, 0.1433, 0.3844], ["Pd", "4e", 0.3896, 0.6048, 0.3107], ["Ga", "4e", 0.2479, 0.6387, 0.5542]], "relaxed_in": "r²SCAN", "starting_structure": "a guess, made by putting other elements into another crystal's structure, and relaxing or resizing it with learned potentials"}, "ground_state": {"method": "r²SCAN", "program": "dft", "energy_above_hull_meV_per_atom": 0, "magnetic_order": "none"}, "notes_on_the_results": {"notes": ["The plasma frequency is 2.35 eV at 13° from a, 2.16 along b and 1.97 at 13° from the normal to the ab plane, with a root mean square of 2.17. On their own k-mesh, these sums have 0.36 states per eV and atom at the Fermi level.", "The resistivity times λ is 37.9 × 10⁻¹⁶ Ω m² at 4° from a, 38.4 along b and 42.5 at 4° from the normal to the ab plane, with a harmonic mean of 39.5.", "The remaining notes are on the crystal's structure and ground state.", "Learned potentials relaxed some other structures of this formula and put them higher, and DFT didn't calculate them, so one may still be lower."]}, "run_times": {"this_property": ["r²SCAN single point with band energies, 23 runs (12 atoms, 160 k-points): from 15 s (bands at 78 k-points) to 58 s (bands at 1,283 k-points) on 16 vCPUs (AMD EPYC), summing to 17 min.", "BoltzTraP2, band interpolation and Boltzmann transport, 4 runs (12 atoms, 7 bands): from 2 s (78 irreducible k-points) to 12 s (1,456 irreducible k-points) on 4 vCPUs (Intel Xeon), summing to 21 s.", "BoltzTraP2, band interpolation and Boltzmann transport, 2 runs (12 atoms, 7 bands): 46 s (4,116 irreducible k-points) and 6.5 min (11,550 irreducible k-points) on 32 vCPUs.", "Together these used 8.3 vCPU-hours."]}}